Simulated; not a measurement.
{"series": "The 180° wall on (100), with the tetragonal pattern reversed and the polar layers in register, moving so that each oxygen stays within its own tetrahedron of cations, in crystals of the fluorite family on their own lattices", "what_changes": "the crystal", "about": "These values are gathered from the members' own records, and the series may have further members that aren't given here. A pair of members is compared in the methods that have both. The methods disagree on it if two put it in opposite orders, each by more than any stated margin, and it's otherwise too close to tell if one is within that margin. Signs are counted likewise. A percentage is null where the mean size is within the margin. Agreement between methods doesn't show that they're right.", "quantities": [{"quantity": "the wall's energy, in mJ/m²", "methods_and_checks": ["Plane-wave PAW DFT at 0 K in the DFT code. r²SCAN+rVV10, r²SCAN and PBEsol each have their own structures, and the LDA and HSE06 are single points on the first's, scaled to their own lattices. No directly measured wall energy was found to check these against."], "members": [{"member": "HfO₂", "r²SCAN+rVV10": 268.1, "r²SCAN": 290.7, "PBEsol": 262.2, "LDA": 260.2, "HSE06": 313.9}, {"member": "Hf₀.₅Zr₀.₅O₂ (ordered, in planes that alternate along c)", "r²SCAN+rVV10": 249.7, "r²SCAN": 272.9, "PBEsol": 246.4, "LDA": 244.3, "HSE06": 300.4}, {"member": "ZrO₂", "r²SCAN+rVV10": 232.4, "r²SCAN": 256.3, "PBEsol": 231.2, "LDA": 229.4, "HSE06": 286.9}], "agreement": {"margin": 2.0, "all methods": {"on_each_member's_sign": {"agree": 3, "disagree": 0}, "on_each_pair's_order": {"agree": 3, "disagree": 0}}, "r²SCAN against r²SCAN+rVV10": {"on_each_member's_sign": {"agree": 3, "disagree": 0}, "on_each_pair's_order": {"agree": 3, "disagree": 0}, "mean_difference": 23.2, "mean_absolute_difference_as_percent_of_the_mean_size": 9.3, "mean_absolute_difference_in_changes_between_members_as_percent_of_their_mean_size": 3.6}, "PBEsol against r²SCAN+rVV10": {"on_each_member's_sign": {"agree": 3, "disagree": 0}, "on_each_pair's_order": {"agree": 3, "disagree": 0}, "mean_difference": -3.47, "mean_absolute_difference_as_percent_of_the_mean_size": 1.4, "mean_absolute_difference_in_changes_between_members_as_percent_of_their_mean_size": 13.2}, "LDA against r²SCAN+rVV10": {"on_each_member's_sign": {"agree": 3, "disagree": 0}, "on_each_pair's_order": {"agree": 3, "disagree": 0}, "mean_difference": -5.43, "mean_absolute_difference_as_percent_of_the_mean_size": 2.2, "mean_absolute_difference_in_changes_between_members_as_percent_of_their_mean_size": 13.7}, "HSE06 against r²SCAN+rVV10": {"on_each_member's_sign": {"agree": 3, "disagree": 0}, "on_each_pair's_order": {"agree": 3, "disagree": 0}, "mean_difference": 50.3, "mean_absolute_difference_as_percent_of_the_mean_size": 20.1, "mean_absolute_difference_in_changes_between_members_as_percent_of_their_mean_size": 24.4}}}, {"quantity": "the barrier to one step of the whole wall, in mJ/m²", "methods_and_checks": ["Plane-wave PAW DFT at 0 K in the DFT code. r²SCAN+rVV10, r²SCAN and PBEsol each have their own structures, and the LDA and HSE06 are single points on the first's, scaled to their own lattices. These barriers are for a periodic cell, and none has been checked against a measurement. In AlN eight defects' effects on one changed by 100% of their mean size, on average, in a cell of twice the area."], "members": [{"member": "HfO₂", "note": "Only the band's two ends follow the named route, as on the way its dipole runs back by up to 101% of the step's in at least one functional. So the barrier is that of carrying a row of oxygens by 2.7 Å, and isn't what limits the wall, which steps far more easily by its other route.", "r²SCAN+rVV10": 1038.7, "r²SCAN": 1007.9, "PBEsol": 947.4, "LDA": 975.2, "HSE06": 936.1}, {"member": "Hf₀.₅Zr₀.₅O₂ (ordered, in planes that alternate along c)", "note": "Only the band's two ends follow the named route, as on the way its dipole runs back by up to 49% of the step's in at least one functional. So the barrier is that of carrying a row of oxygens by 2.7 Å, and isn't what limits the wall, which steps far more easily by its other route.", "r²SCAN+rVV10": 958.7, "r²SCAN": 931.3, "PBEsol": 877.6, "LDA": 886.3, "HSE06": 879.2}, {"member": "ZrO₂", "note": "Only the band's two ends follow the named route, as on the way its dipole runs back by up to 92% of the step's in at least one functional. So the barrier is that of carrying a row of oxygens by 2.7 Å, and isn't what limits the wall, which steps far more easily by its other route.", "r²SCAN+rVV10": 893.8, "r²SCAN": 869.0, "PBEsol": 818.3, "LDA": 811.6, "HSE06": 831.6}], "agreement": {"margin": 2.0, "all methods": {"on_each_member's_sign": {"agree": 3, "disagree": 0}, "on_each_pair's_order": {"agree": 3, "disagree": 0}}, "r²SCAN against r²SCAN+rVV10": {"on_each_member's_sign": {"agree": 3, "disagree": 0}, "on_each_pair's_order": {"agree": 3, "disagree": 0}, "mean_difference": -27.7, "mean_absolute_difference_as_percent_of_the_mean_size": 2.9, "mean_absolute_difference_in_changes_between_members_as_percent_of_their_mean_size": 4.1}, "PBEsol against r²SCAN+rVV10": {"on_each_member's_sign": {"agree": 3, "disagree": 0}, "on_each_pair's_order": {"agree": 3, "disagree": 0}, "mean_difference": -82.6, "mean_absolute_difference_as_percent_of_the_mean_size": 8.6, "mean_absolute_difference_in_changes_between_members_as_percent_of_their_mean_size": 10.9}, "LDA against r²SCAN+rVV10": {"on_each_member's_sign": {"agree": 3, "disagree": 0}, "on_each_pair's_order": {"agree": 3, "disagree": 0}, "mean_difference": -72.7, "mean_absolute_difference_as_percent_of_the_mean_size": 7.5, "mean_absolute_difference_in_changes_between_members_as_percent_of_their_mean_size": 12.9}, "HSE06 against r²SCAN+rVV10": {"on_each_member's_sign": {"agree": 3, "disagree": 0}, "on_each_pair's_order": {"agree": 3, "disagree": 0}, "mean_difference": -81.4, "mean_absolute_difference_as_percent_of_the_mean_size": 8.4, "mean_absolute_difference_in_changes_between_members_as_percent_of_their_mean_size": 27.9}}}]}